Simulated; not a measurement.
{"series": "Clusters of 6 atoms on bare α-Al₂O₃(0001)", "what_changes": "the metal", "about": "These values are gathered from the members' own records, and the series may have further members that aren't given here. A pair of members is compared in the methods that have both. The methods disagree on it if two put it in opposite orders, each by more than any stated margin, and it's otherwise too close to tell if one is within that margin. Signs are counted likewise. A percentage is null where the mean size is within the margin. Agreement between methods doesn't show that they're right.", "quantities": [{"quantity": "heaped less flat, for the whole cluster (positive if flat is lower), in eV", "methods_and_checks": ["Slab DFT in our DFT code, on the lowest flat and heaped clusters that a search with learned potentials and DFT found. Each semilocal method relaxed those, and any hybrid's or VASP's values are single points. A positive binding is a gain. One that breaks or much stretches a bond of the slab counts as reacted, and is used only where no other was found, or where most clusters react. A cluster is heaped if an atom sits on top of others, or stands over 1.2 Å above one and clearly further from the slab, so an upright one counts. Any other is called flat, and can be tilted, puckered or even three-dimensional. Either may be a saddle. This method missed our own marks against measurements. In r²SCAN+rVV10, dimers' binding on metals had a median error of 47% (0.09 eV; always guessing the measured median gives 34%), too strong in 6 of 14, with the right sign in 10 of 11 changes over 0.1 eV. Lone atoms' binding, nearly all on metals, had a median error of 26% (0.53 eV; always guessing the measured median gives 15%), too strong in 21 of 26, with the right sign in 48 of 62 changes over 0.1 eV. Whether the flat cluster of six is the lower gave the observed wetting in 50 of 59 pairs, and wrongly said 'wets' in 9 and 'does not wet' in 0, while guessing that metals alone are wetted gets 50. No nitride, silica or passivated face was among these. The search can miss a form's lowest cluster, and the slab, its mesh or a sheet's cell can be too small. A search of twice the effort from another seed, on 25 random pairs whose surface mostly stays intact, ended over 0.1 eV lower for 8 of 129 structures and as much higher for 1 (by at most 1.2 eV, or 11% of that one's binding against free atoms). It found 6 forms that the first hadn't, and missed 3. With a denser mesh (and a metal one layer thicker) or a wider sheet, the binding per atom of 12 clusters of four against free atoms moved by at most 0.09 eV (2%). Heaped less flat moved by at most 0.11 eV (10% of its mean size), but for one case whose new search missed the lowest heap, by 2.0 eV."], "members": [{"member": "Ag", "note": "Its flat form's atoms differ in height by 1.2 Å, so that form isn't a level layer.", "r²SCAN+rVV10": 0.37, "PBEsol": 0.45, "rev-vdW-DF2": 0.45, "HSE06+D3(BJ)": 0.55}, {"member": "Al", "note": "Its flat form's atoms differ in height by 1.8 Å, so that form isn't a level layer.", "r²SCAN+rVV10": -0.33, "HSE06+D3(BJ)": -0.69}, {"member": "Au", "note": "Its flat form's atoms differ in height by 0.9 Å, so that form isn't a level layer.", "r²SCAN+rVV10": 0.71, "PBEsol": 0.64, "rev-vdW-DF2": 0.44, "HSE06+D3(BJ)": 0.66}, {"member": "Bi", "note": "Its flat form's atoms differ in height by 1.2 Å, so that form isn't a level layer.", "r²SCAN+rVV10": -0.58, "PBEsol": -0.76, "rev-vdW-DF2": -0.47, "HSE06+D3(BJ)": -0.52}, {"member": "Cu", "note": "Its flat form's atoms differ in height by 1.2 Å, so that form isn't a level layer.", "r²SCAN+rVV10": 0.5, "PBEsol": 0.45, "rev-vdW-DF2": 0.45, "HSE06+D3(BJ)": 0.25}, {"member": "In", "note": "Its flat form's atoms differ in height by 1.9 Å, so that form isn't a level layer.", "r²SCAN+rVV10": -0.07, "PBEsol": -0.21, "rev-vdW-DF2": 0.17, "HSE06+D3(BJ)": 0.09}, {"member": "Ir", "note": "Its flat form's atoms differ in height by 1.4 Å, so that form isn't a level layer. Its own record lists doubts.", "r²SCAN+rVV10": -0.12, "PBEsol": -0.08, "rev-vdW-DF2": -0.13, "HSE06+D3(BJ)": 0.03}, {"member": "Mg", "note": "Its flat form's atoms differ in height by 1.1 Å, so that form isn't a level layer.", "r²SCAN+rVV10": 0.4, "PBEsol": 0.69, "rev-vdW-DF2": 0.84, "HSE06+D3(BJ)": 0.48}, {"member": "Mo", "note": "Its flat form's atoms differ in height by 1.6 Å, so that form isn't a level layer. Its own record lists doubts.", "r²SCAN+rVV10": -0.12, "PBEsol": -0.18, "rev-vdW-DF2": -0.16, "HSE06+D3(BJ)": 0.24}, {"member": "Nb", "note": "Its flat form's atoms differ in height by 1.8 Å, so that form isn't a level layer. Its own record lists doubts.", "r²SCAN+rVV10": -0.22, "PBEsol": -0.17, "rev-vdW-DF2": -0.2, "HSE06+D3(BJ)": -0.08}, {"member": "Ni", "note": "Its flat form's atoms differ in height by 1.2 Å, so that form isn't a level layer. Its own record lists doubts.", "r²SCAN+rVV10": 0.71, "PBEsol": 0.52, "rev-vdW-DF2": 0.48, "HSE06+D3(BJ)": 0.85}, {"member": "Pd", "note": "Its flat form's atoms differ in height by 1.2 Å, so that form isn't a level layer. Its own record lists doubts.", "r²SCAN+rVV10": -0.05, "PBEsol": -0.09, "rev-vdW-DF2": -0.09, "HSE06+D3(BJ)": 0.04}, {"member": "Pt", "note": "Its flat form's atoms differ in height by 1.4 Å, so that form isn't a level layer. Its own record lists doubts.", "r²SCAN+rVV10": -0.11, "PBEsol": -0.1, "rev-vdW-DF2": -0.13, "HSE06+D3(BJ)": 0.11}, {"member": "Re", "note": "Its flat form's atoms differ in height by 1.5 Å, so that form isn't a level layer.", "r²SCAN+rVV10": 0.55, "PBEsol": 0.4, "rev-vdW-DF2": 0.61, "HSE06+D3(BJ)": 0.89}, {"member": "Rh", "note": "Its flat form's atoms differ in height by 1.5 Å, so that form isn't a level layer. Its own record lists doubts.", "r²SCAN+rVV10": 0.35, "PBEsol": 0.26, "rev-vdW-DF2": 0.2, "HSE06+D3(BJ)": 0.5}, {"member": "Ru", "note": "Its flat form's atoms differ in height by 1.6 Å, so that form isn't a level layer. Its own record lists doubts.", "r²SCAN+rVV10": 0.55, "PBEsol": 0.34, "rev-vdW-DF2": 0.31, "HSE06+D3(BJ)": 0.79}, {"member": "Sb", "note": "Its flat form's atoms differ in height by 1.3 Å, so that form isn't a level layer.", "r²SCAN+rVV10": -0.81, "PBEsol": -0.71, "rev-vdW-DF2": -0.63, "HSE06+D3(BJ)": -0.8}, {"member": "Sn", "note": "Its flat form's atoms differ in height by 1.4 Å, so that form isn't a level layer. Its own record lists doubts.", "r²SCAN+rVV10": -0.44, "PBEsol": -0.71, "rev-vdW-DF2": -0.31, "HSE06+D3(BJ)": -0.31}, {"member": "Ta", "note": "Its flat form's atoms differ in height by 1.5 Å, so that form isn't a level layer. Its own record lists doubts.", "r²SCAN+rVV10": 0.28, "PBEsol": 0.01, "rev-vdW-DF2": -0.07, "HSE06+D3(BJ)": 0.55}, {"member": "Ti", "note": "Its flat form's atoms differ in height by 1.7 Å, so that form isn't a level layer. Its own record lists doubts.", "r²SCAN+rVV10": -0.01, "PBEsol": -0.23, "rev-vdW-DF2": -0.04, "HSE06+D3(BJ)": 0.03}, {"member": "W", "note": "Its flat form's atoms differ in height by 1.7 Å, so that form isn't a level layer.", "r²SCAN+rVV10": -0.27, "PBEsol": -0.66, "rev-vdW-DF2": -0.45, "HSE06+D3(BJ)": -0.11}, {"member": "Zn", "note": "Its flat form's atoms differ in height by 1.2 Å, so that form isn't a level layer. Its own record lists doubts.", "r²SCAN+rVV10": 0.78, "PBEsol": 0.77, "rev-vdW-DF2": 0.27, "HSE06+D3(BJ)": 0.74}], "agreement": {"margin": 0.05, "all methods": {"on_each_member's_sign": {"agree": 15, "disagree": 4, "too_close_to_tell": 3}, "on_each_pair's_order": {"agree": 165, "disagree": 39, "too_close_to_tell": 27}}, "HSE06+D3(BJ) against r²SCAN+rVV10": {"on_each_member's_sign": {"agree": 16, "disagree": 3, "too_close_to_tell": 3}, "on_each_pair's_order": {"agree": 192, "disagree": 16, "too_close_to_tell": 23}, "mean_difference": 0.101, "mean_absolute_difference_as_percent_of_the_mean_size": 43.5, "mean_absolute_difference_in_changes_between_members_as_percent_of_their_mean_size": 34.8}, "PBEsol against r²SCAN+rVV10": {"on_each_member's_sign": {"agree": 18, "disagree": 0, "too_close_to_tell": 3}, "on_each_pair's_order": {"agree": 172, "disagree": 8, "too_close_to_tell": 30}, "mean_difference": -0.0843, "mean_absolute_difference_as_percent_of_the_mean_size": 36.4, "mean_absolute_difference_in_changes_between_members_as_percent_of_their_mean_size": 33.8}, "rev-vdW-DF2 against r²SCAN+rVV10": {"on_each_member's_sign": {"agree": 17, "disagree": 2, "too_close_to_tell": 2}, "on_each_pair's_order": {"agree": 164, "disagree": 17, "too_close_to_tell": 29}, "mean_difference": -0.041, "mean_absolute_difference_as_percent_of_the_mean_size": 42.2, "mean_absolute_difference_in_changes_between_members_as_percent_of_their_mean_size": 46.4}}}, {"quantity": "binding per atom, against lone adatoms, in eV", "methods_and_checks": ["Slab DFT in our DFT code, on the lowest flat and heaped clusters that a search with learned potentials and DFT found. Each semilocal method relaxed those, and any hybrid's or VASP's values are single points. A positive binding is a gain. One that breaks or much stretches a bond of the slab counts as reacted, and is used only where no other was found, or where most clusters react. A cluster is heaped if an atom sits on top of others, or stands over 1.2 Å above one and clearly further from the slab, so an upright one counts. Any other is called flat, and can be tilted, puckered or even three-dimensional. Either may be a saddle. This method missed our own marks against measurements. In r²SCAN+rVV10, dimers' binding on metals had a median error of 47% (0.09 eV; always guessing the measured median gives 34%), too strong in 6 of 14, with the right sign in 10 of 11 changes over 0.1 eV. Lone atoms' binding, nearly all on metals, had a median error of 26% (0.53 eV; always guessing the measured median gives 15%), too strong in 21 of 26, with the right sign in 48 of 62 changes over 0.1 eV. Whether the flat cluster of six is the lower gave the observed wetting in 50 of 59 pairs, and wrongly said 'wets' in 9 and 'does not wet' in 0, while guessing that metals alone are wetted gets 50. No nitride, silica or passivated face was among these. The search can miss a form's lowest cluster, and the slab, its mesh or a sheet's cell can be too small. A search of twice the effort from another seed, on 25 random pairs whose surface mostly stays intact, ended over 0.1 eV lower for 8 of 129 structures and as much higher for 1 (by at most 1.2 eV, or 11% of that one's binding against free atoms). It found 6 forms that the first hadn't, and missed 3. With a denser mesh (and a metal one layer thicker) or a wider sheet, the binding per atom of 12 clusters of four against free atoms moved by at most 0.09 eV (2%). Heaped less flat moved by at most 0.11 eV (10% of its mean size), but for one case whose new search missed the lowest heap, by 2.0 eV."], "members": [{"member": "Ag", "note": "Its flat form's atoms differ in height by 1.2 Å, so that form isn't a level layer.", "r²SCAN+rVV10": 1.33, "PBEsol": 1.47, "rev-vdW-DF2": 1.31, "HSE06+D3(BJ)": 1.33}, {"member": "Al", "note": "Its flat form's atoms differ in height by 1.8 Å, so that form isn't a level layer.", "r²SCAN+rVV10": 0.4, "PBEsol": 0.58, "rev-vdW-DF2": 0.39, "HSE06+D3(BJ)": 0.59}, {"member": "Au", "note": "Its flat form's atoms differ in height by 0.9 Å, so that form isn't a level layer.", "r²SCAN+rVV10": 1.54, "PBEsol": 1.68, "rev-vdW-DF2": 1.43, "HSE06+D3(BJ)": 1.54}, {"member": "Bi", "note": "Its flat form's atoms differ in height by 1.2 Å, so that form isn't a level layer.", "r²SCAN+rVV10": 1.36, "PBEsol": 1.6, "rev-vdW-DF2": 1.4, "HSE06+D3(BJ)": 1.47}, {"member": "Cu", "note": "Its flat form's atoms differ in height by 1.2 Å, so that form isn't a level layer.", "r²SCAN+rVV10": 1.54, "PBEsol": 1.68, "rev-vdW-DF2": 1.51, "HSE06+D3(BJ)": 1.41}, {"member": "In", "note": "Its flat form's atoms differ in height by 1.9 Å, so that form isn't a level layer.", "r²SCAN+rVV10": 0.5, "PBEsol": 0.66, "rev-vdW-DF2": 0.51, "HSE06+D3(BJ)": 0.57}, {"member": "Ir", "note": "Its flat form's atoms differ in height by 1.4 Å, so that form isn't a level layer. Its own record lists doubts.", "r²SCAN+rVV10": 2.76, "PBEsol": 3.12, "rev-vdW-DF2": 2.86, "HSE06+D3(BJ)": 2.5}, {"member": "Mg", "note": "Its flat form's atoms differ in height by 1.1 Å, so that form isn't a level layer.", "r²SCAN+rVV10": 0.16, "PBEsol": 0.38, "rev-vdW-DF2": 0.27, "HSE06+D3(BJ)": 0.32}, {"member": "Mo", "note": "Its flat form's atoms differ in height by 1.6 Å, so that form isn't a level layer. Its own record lists doubts.", "r²SCAN+rVV10": 2.37, "PBEsol": 3.19, "rev-vdW-DF2": 2.95, "HSE06+D3(BJ)": 2.2}, {"member": "Nb", "note": "Its flat form's atoms differ in height by 1.8 Å, so that form isn't a level layer. Its own record lists doubts.", "r²SCAN+rVV10": 1.67, "PBEsol": 2.23, "rev-vdW-DF2": 2.04, "HSE06+D3(BJ)": 1.65}, {"member": "Ni", "note": "Its flat form's atoms differ in height by 1.2 Å, so that form isn't a level layer. Its own record lists doubts.", "r²SCAN+rVV10": 1.39, "PBEsol": 1.82, "rev-vdW-DF2": 1.63, "HSE06+D3(BJ)": 1.04}, {"member": "Pd", "note": "Its flat form's atoms differ in height by 1.2 Å, so that form isn't a level layer. Its own record lists doubts.", "r²SCAN+rVV10": 1.11, "PBEsol": 1.21, "rev-vdW-DF2": 1.03, "HSE06+D3(BJ)": 0.81}, {"member": "Pt", "note": "Its flat form's atoms differ in height by 1.4 Å, so that form isn't a level layer. Its own record lists doubts.", "r²SCAN+rVV10": 1.93, "PBEsol": 2.06, "rev-vdW-DF2": 1.84, "HSE06+D3(BJ)": 1.72}, {"member": "Re", "note": "Its flat form's atoms differ in height by 1.5 Å, so that form isn't a level layer.", "r²SCAN+rVV10": 3.43, "PBEsol": 4.42, "rev-vdW-DF2": 4.1, "HSE06+D3(BJ)": 3.07}, {"member": "Rh", "note": "Its flat form's atoms differ in height by 1.5 Å, so that form isn't a level layer. Its own record lists doubts.", "r²SCAN+rVV10": 1.65, "PBEsol": 1.99, "rev-vdW-DF2": 1.76, "HSE06+D3(BJ)": 1.3}, {"member": "Ru", "note": "Its flat form's atoms differ in height by 1.6 Å, so that form isn't a level layer. Its own record lists doubts.", "r²SCAN+rVV10": 2.37, "PBEsol": 2.89, "rev-vdW-DF2": 2.62, "HSE06+D3(BJ)": 2.0}, {"member": "Sb", "note": "Its flat form's atoms differ in height by 1.3 Å, so that form isn't a level layer.", "r²SCAN+rVV10": 1.46, "PBEsol": 1.64, "rev-vdW-DF2": 1.45, "HSE06+D3(BJ)": 1.55}, {"member": "Sn", "note": "Its flat form's atoms differ in height by 1.4 Å, so that form isn't a level layer. Its own record lists doubts.", "r²SCAN+rVV10": 1.2, "PBEsol": 1.23, "rev-vdW-DF2": 1.05, "HSE06+D3(BJ)": 1.24}, {"member": "Ta", "note": "Its flat form's atoms differ in height by 1.5 Å, so that form isn't a level layer. Its own record lists doubts.", "r²SCAN+rVV10": 2.23, "PBEsol": 2.55, "rev-vdW-DF2": 2.32, "HSE06+D3(BJ)": 2.26}, {"member": "Ti", "note": "Its flat form's atoms differ in height by 1.7 Å, so that form isn't a level layer. Its own record lists doubts.", "r²SCAN+rVV10": 0.65, "PBEsol": 1.14, "rev-vdW-DF2": 0.96, "HSE06+D3(BJ)": 0.48}, {"member": "W", "note": "Its flat form's atoms differ in height by 1.7 Å, so that form isn't a level layer.", "r²SCAN+rVV10": 3.14, "PBEsol": 3.7, "rev-vdW-DF2": 3.46, "HSE06+D3(BJ)": 3.05}, {"member": "Zn", "note": "Its flat form's atoms differ in height by 1.2 Å, so that form isn't a level layer. Its own record lists doubts.", "r²SCAN+rVV10": 0.76, "PBEsol": 0.71, "rev-vdW-DF2": 0.33, "HSE06+D3(BJ)": 0.65}], "agreement": {"margin": 0.04, "all methods": {"on_each_member's_sign": {"agree": 22, "disagree": 0}, "on_each_pair's_order": {"agree": 199, "disagree": 22, "too_close_to_tell": 10}}, "PBEsol against r²SCAN+rVV10": {"on_each_member's_sign": {"agree": 22, "disagree": 0}, "on_each_pair's_order": {"agree": 216, "disagree": 6, "too_close_to_tell": 9}, "mean_difference": 0.318, "mean_absolute_difference_as_percent_of_the_mean_size": 20.3, "mean_absolute_difference_in_changes_between_members_as_percent_of_their_mean_size": 28.4}, "rev-vdW-DF2 against r²SCAN+rVV10": {"on_each_member's_sign": {"agree": 22, "disagree": 0}, "on_each_pair's_order": {"agree": 215, "disagree": 8, "too_close_to_tell": 8}, "mean_difference": 0.103, "mean_absolute_difference_as_percent_of_the_mean_size": 11.8, "mean_absolute_difference_in_changes_between_members_as_percent_of_their_mean_size": 27.7}, "HSE06+D3(BJ) against r²SCAN+rVV10": {"on_each_member's_sign": {"agree": 22, "disagree": 0}, "on_each_pair's_order": {"agree": 210, "disagree": 12, "too_close_to_tell": 9}, "mean_difference": -0.1, "mean_absolute_difference_as_percent_of_the_mean_size": 10.2, "mean_absolute_difference_in_changes_between_members_as_percent_of_their_mean_size": 21.3}}}, {"quantity": "energy per atom over the bulk metal, in eV", "methods_and_checks": ["Slab DFT in our DFT code, on the lowest flat and heaped clusters that a search with learned potentials and DFT found. Each semilocal method relaxed those, and any hybrid's or VASP's values are single points. A positive binding is a gain. One that breaks or much stretches a bond of the slab counts as reacted, and is used only where no other was found, or where most clusters react. A cluster is heaped if an atom sits on top of others, or stands over 1.2 Å above one and clearly further from the slab, so an upright one counts. Any other is called flat, and can be tilted, puckered or even three-dimensional. Either may be a saddle. This method missed our own marks against measurements. In r²SCAN+rVV10, dimers' binding on metals had a median error of 47% (0.09 eV; always guessing the measured median gives 34%), too strong in 6 of 14, with the right sign in 10 of 11 changes over 0.1 eV. Lone atoms' binding, nearly all on metals, had a median error of 26% (0.53 eV; always guessing the measured median gives 15%), too strong in 21 of 26, with the right sign in 48 of 62 changes over 0.1 eV. Whether the flat cluster of six is the lower gave the observed wetting in 50 of 59 pairs, and wrongly said 'wets' in 9 and 'does not wet' in 0, while guessing that metals alone are wetted gets 50. No nitride, silica or passivated face was among these. The search can miss a form's lowest cluster, and the slab, its mesh or a sheet's cell can be too small. A search of twice the effort from another seed, on 25 random pairs whose surface mostly stays intact, ended over 0.1 eV lower for 8 of 129 structures and as much higher for 1 (by at most 1.2 eV, or 11% of that one's binding against free atoms). It found 6 forms that the first hadn't, and missed 3. With a denser mesh (and a metal one layer thicker) or a wider sheet, the binding per atom of 12 clusters of four against free atoms moved by at most 0.09 eV (2%). Heaped less flat moved by at most 0.11 eV (10% of its mean size), but for one case whose new search missed the lowest heap, by 2.0 eV."], "members": [{"member": "Ag", "note": "Its flat form's atoms differ in height by 1.2 Å, so that form isn't a level layer.", "r²SCAN+rVV10": 0.95, "PBEsol": 0.94, "rev-vdW-DF2": 0.8}, {"member": "Al", "note": "Its flat form's atoms differ in height by 1.8 Å, so that form isn't a level layer.", "r²SCAN+rVV10": 0.45, "PBEsol": 0.49, "rev-vdW-DF2": 0.33}, {"member": "Au", "note": "Its flat form's atoms differ in height by 0.9 Å, so that form isn't a level layer.", "r²SCAN+rVV10": 1.06, "PBEsol": 1.04, "rev-vdW-DF2": 0.92}, {"member": "Cu", "note": "Its flat form's atoms differ in height by 1.2 Å, so that form isn't a level layer.", "r²SCAN+rVV10": 1.19, "PBEsol": 1.19, "rev-vdW-DF2": 1.03}, {"member": "Ir", "note": "Its flat form's atoms differ in height by 1.4 Å, so that form isn't a level layer. Its own record lists doubts.", "r²SCAN+rVV10": 2.61, "PBEsol": 2.73, "rev-vdW-DF2": 2.5}, {"member": "Mg", "note": "Its flat form's atoms differ in height by 1.1 Å, so that form isn't a level layer.", "r²SCAN+rVV10": -0.04, "PBEsol": 0.04, "rev-vdW-DF2": -0.14}, {"member": "Mo", "note": "Its flat form's atoms differ in height by 1.6 Å, so that form isn't a level layer. Its own record lists doubts.", "r²SCAN+rVV10": 2.33, "PBEsol": 2.34, "rev-vdW-DF2": 2.23}, {"member": "Nb", "note": "Its flat form's atoms differ in height by 1.8 Å, so that form isn't a level layer. Its own record lists doubts.", "r²SCAN+rVV10": 1.91, "PBEsol": 1.97, "rev-vdW-DF2": 1.86}, {"member": "Ni", "note": "Its flat form's atoms differ in height by 1.2 Å, so that form isn't a level layer. Its own record lists doubts.", "r²SCAN+rVV10": 1.42, "PBEsol": 1.66, "rev-vdW-DF2": 1.48}, {"member": "Pd", "note": "Its flat form's atoms differ in height by 1.2 Å, so that form isn't a level layer. Its own record lists doubts.", "r²SCAN+rVV10": 1.5, "PBEsol": 1.53, "rev-vdW-DF2": 1.38}, {"member": "Pt", "note": "Its flat form's atoms differ in height by 1.4 Å, so that form isn't a level layer. Its own record lists doubts.", "r²SCAN+rVV10": 1.73, "PBEsol": 1.82, "rev-vdW-DF2": 1.63}, {"member": "Re", "note": "Its flat form's atoms differ in height by 1.5 Å, so that form isn't a level layer.", "r²SCAN+rVV10": 2.84, "PBEsol": 2.88, "rev-vdW-DF2": 2.68}, {"member": "Rh", "note": "Its flat form's atoms differ in height by 1.5 Å, so that form isn't a level layer. Its own record lists doubts.", "r²SCAN+rVV10": 2.03, "PBEsol": 2.21, "rev-vdW-DF2": 2.05}, {"member": "Ru", "note": "Its flat form's atoms differ in height by 1.6 Å, so that form isn't a level layer. Its own record lists doubts.", "r²SCAN+rVV10": 2.45, "PBEsol": 2.67, "rev-vdW-DF2": 2.5}, {"member": "Ta", "note": "Its flat form's atoms differ in height by 1.5 Å, so that form isn't a level layer. Its own record lists doubts.", "r²SCAN+rVV10": 2.27, "PBEsol": 2.32, "rev-vdW-DF2": 2.18}, {"member": "Ti", "note": "Its flat form's atoms differ in height by 1.7 Å, so that form isn't a level layer. Its own record lists doubts.", "r²SCAN+rVV10": 0.85, "PBEsol": 1.07, "rev-vdW-DF2": 0.94}, {"member": "W", "note": "Its flat form's atoms differ in height by 1.7 Å, so that form isn't a level layer.", "r²SCAN+rVV10": 2.97, "PBEsol": 2.9, "rev-vdW-DF2": 2.75}, {"member": "Zn", "note": "Its flat form's atoms differ in height by 1.2 Å, so that form isn't a level layer. Its own record lists doubts.", "r²SCAN+rVV10": 0.55, "PBEsol": 0.58, "rev-vdW-DF2": 0.46}], "agreement": {"margin": 0.04, "all methods": {"on_each_member's_sign": {"agree": 17, "disagree": 0, "too_close_to_tell": 1}, "on_each_pair's_order": {"agree": 147, "disagree": 2, "too_close_to_tell": 4}}, "PBEsol against r²SCAN+rVV10": {"on_each_member's_sign": {"agree": 17, "disagree": 0, "too_close_to_tell": 1}, "on_each_pair's_order": {"agree": 148, "disagree": 2, "too_close_to_tell": 3}, "mean_difference": 0.0728, "mean_absolute_difference_as_percent_of_the_mean_size": 5.2, "mean_absolute_difference_in_changes_between_members_as_percent_of_their_mean_size": 9.8}, "rev-vdW-DF2 against r²SCAN+rVV10": {"on_each_member's_sign": {"agree": 17, "disagree": 0, "too_close_to_tell": 1}, "on_each_pair's_order": {"agree": 149, "disagree": 2, "too_close_to_tell": 2}, "mean_difference": -0.0828, "mean_absolute_difference_as_percent_of_the_mean_size": 6.6, "mean_absolute_difference_in_changes_between_members_as_percent_of_their_mean_size": 9.1}}}]}